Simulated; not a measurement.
{"title": "Electromigration barriers: the Al vacancy in Ni2Al3", "crystal": {"formula": "Ni2Al3", "structure": "D513", "space group": "P-3m1 (164)", "r²SCAN conventional cell's edges in Å, and its angles": [4.006, 4.006, 4.866, 90.0, 90.0, 120.0]}, "method": "Plane-wave PAW DFT in our DFT code, in a periodic cell of 135 sites, at the perfect crystal's lattice at 0 K, with no spin–orbit coupling or zero-point energy. The learned potential PET-MAD proposed the starting structures, and gives none of the values. Structures and vibrations are r²SCAN's, without spin, with 0.25 eV of Gaussian smearing and k-points about 0.26 Å⁻¹ apart. Energies are single points on an interpolated mesh that is three times as fine, extrapolated from 0.15 eV of smearing to none, each with a search for lower electronic and magnetic states at 0.30 Å⁻¹. PBEsol and RPBE take those structures, scaled to their own volumes of the crystal. The smooth cutoff's middle is 480 eV in r²SCAN and 360 eV in the others. Each energy is corrected to zero pressure, by r²SCAN's stress and bulk modulus. The vibrations of form 2, form 3 and form 4 were run separately, in 24 minutes on an H100, and aren't among its listed runs.", "lab_check": "This method missed its lab check. The main method differed from the measured values of 12 energies of vacancies' formation and migration by 12% on average; 5 elements' activation energies of self-diffusion by 3% on average; 5 elements' diffusion coefficients at high temperatures by a factor of 6.9 on average (all too low); 7 tracers' activation energies in compounds by 27% on average (5 too high); and 4 tracers' diffusion coefficients in compounds by a factor of 110 on average (all too low). Those are in Al, Co, Cu, Mo, MoSi2, Ni2Si, Ni3Al, NiAl, TiAl and W, and we found no firm value for Ru, Rh or Ir. Only the compounds' tracers were outside our limits. Compounds were taken as exactly stoichiometric, though a slight excess of one element can move their energies by more than these misses.", "our_tests": "In r²SCAN, in five or six crystals of high symmetry, cells of over twice the size moved 24 single defects' formation energies by 2% on average (0.13 eV at most), and 10 vacancies' barriers by 2% (0.08 eV). One of those cells' 9 searches for an interstitial missed its lowest form, by 0.2 eV. Denser k-points moved such energies by under 1% on average, and prefactors by up to threefold. A second search, on another potential, repeated 20 of 20 defects' barriers, and VASP's single points differed on 13 by under 1% on average (0.04 eV at most). A search can still miss a lower form or route. ", "about": "As this defect travels it carries 1 Al atom the other way. A migration barrier is the highest saddle of the lowest route found on which the defect advances without end, over the lowest form that has the same atoms, which needn't lie on that route. How much it carries depends on its number too, so the activation energy adds its formation energy, with atoms taken from or given to the bulk. That is an effective energy at 300 °C, with the chemical potentials that the bulk's single defects set at the exact composition. Rates are from classical harmonic transition-state theory, with the forms in equilibrium with each other, and are poor for barriers under about 0.15 eV. All methods use r²SCAN's vibrations of all the free atoms, in which any mode under 1.0 THz counts as that, but for a saddle's unstable one. Diffusion is that of a walk on the listed hops. A hop with no prefactor of its own takes that of r²SCAN's limiting one, and a form with no vibrations of its own takes the entropy of r²SCAN's lowest. The walk's count of parallel paths can be threefold off. The temperatures stand for a working chip, an accelerated test and the hottest step in making its wiring, at zero pressure. The current's force isn't calculated here. Lengths are in Å, volumes in Å³, charges in e and moments in μB. Directions have three indices. Bader charges are rough, and are left out where the program found their basins unstable.", "search": {"about": "The potential tried hops of near atoms of either element into an empty site, and of two in a chain where one alone fell back. The defect had to stay within about 5 Å across, with at most three further misplaced atoms or empty sites. It sought no saddle over 7 eV. r²SCAN screened the likely hops by single points, and refined the lowest routes by climbing-image elastic bands.", "on the potential": {"forms": 27, "elastic bands": 61}, "in r²SCAN": {"single points": 15, "relaxations": 4, "elastic bands": 2}}, "effective formation energy of its lowest form, eV": {"r²SCAN": 3.02, "PBEsol": 2.88, "RPBE": 2.59, "spread": "0.43 eV, or 15% of their mean size"}, "supercell": [[-6.009, -10.4079, 0.0], [-12.018, 0.0, 0.0], [0.0, 0.0, -14.5993]], "perfect crystal, in r²SCAN": {"Al": {"mean Bader charge": 1.83, "mean Bader volume": 7.0}, "Ni": {"mean Bader charge": -2.75, "mean Bader volume": 23.3}}, "forms, with energies over each method's lowest": [{"form": 1, "energy, eV": {"r²SCAN": 0.0, "PBEsol": 0.11, "RPBE": 0.0}, "in r²SCAN": {"parts": [{"part": "Al vacancy", "site's multiplicity and symmetry": "1, -3m.", "neighbours": {"Ni": "6 at 2.39", "Al": "6 at 2.84"}, "neighbours in the perfect cell": {"Ni": "6 at 2.42", "Al": "6 at 2.88"}, "neighbours' mean Bader charges": {"Ni": -2.43, "Al": 1.74}}], "structure": {"elements, in order": "Al80Ni54", "positions": [[-12.018, -4.6298, -6.5789], [-10.0496, -5.8023, -8.0327], [-12.0181, -6.9386, -4.8555], [-12.0181, -4.6248, -1.7118], [-10.0142, -5.7817, -3.1546], [-12.0181, -6.9386, -0.011], [-12.0179, -4.6654, -11.4331], [-10.0185, -5.7842, -12.8868], [-8.0279, -6.9386, -9.7328], [-8.025, -4.6332, -6.582], [-6.0091, -5.7826, -8.0195], [-8.0129, -6.9385, -4.8697], [-8.0133, -4.6265, -1.7098], [-6.009, -5.7808, -3.1554], [-8.0129, -6.9388, 0.0034], [-8.0314, -4.6369, -11.4364], [-6.009, -5.778, -12.8816], [-10.023, -3.4833, -9.7327], [-10.0186, -1.1544, -6.5841], [-8.0123, -2.3127, -8.0195], [-10.0153, -3.4701, -4.8698], [-10.0162, -1.1558, -1.7111], [-8.0108, -2.3136, -3.1554], [-10.0155, -3.4699, 0.0034], [-10.0146, -1.1567, -11.4461], [-8.0084, -2.3151, -12.8816], [-3.99, -6.9386, -9.7328], [-3.9932, -4.6332, -6.582], [-13.9867, -5.802, -8.0325], [-4.0053, -6.9385, -4.8698], [-4.0048, -4.6265, -1.7098], [-14.0219, -5.7817, -3.1546], [-4.0053, -6.9388, 0.0035], [-3.9866, -4.637, -11.4364], [-14.0174, -5.7842, -12.8867], [-6.009, -3.4693, -9.7492], [-6.009, -1.1415, -6.582], [-4.0057, -2.3126, -8.0196], [-6.0091, -3.4693, -4.88], [-6.009, -1.1549, -1.7098], [-4.0072, -2.3135, -3.1554], [-6.009, -3.4693, 0.0041], [-6.0091, -1.1343, -11.4364], [-4.0096, -2.3151, -12.8816], [-8.004, 0.0138, -9.7327], [-14.0176, -8.093, -6.5788], [-12.0179, -9.2116, -8.0327], [-8.0115, 0.0006, -4.8698], [-14.0219, -8.0955, -1.7118], [-12.0181, -9.2524, -3.1546], [-8.0118, 0.0007, 0.0034], [-13.9866, -8.0753, -11.4331], [-12.018, -9.2475, -12.8868], [-1.9951, -3.4831, -9.7329], [-1.9994, -1.1544, -6.5841], [-12.018, -2.3353, -8.0292], [-2.0028, -3.4701, -4.8698], [-2.0019, -1.1558, -1.7111], [-12.018, -2.3144, -3.1566], [-2.0025, -3.4699, 0.0034], [-2.0034, -1.1566, -11.4462], [-12.018, -2.3278, -12.8837], [-4.0139, 0.0137, -9.7328], [-10.0183, -8.0931, -6.5789], [-8.031, -9.2405, -8.0292], [-4.0066, 0.0006, -4.8699], [-10.0142, -8.0955, -1.7118], [-8.0133, -9.2507, -3.1566], [-4.0064, 0.0008, 0.0034], [-10.0495, -8.0751, -11.4329], [-8.025, -9.244, -12.8837], [0.0, -0.0001, -9.7164], [-6.009, -8.0992, -6.584], [-16.0047, -9.2403, -8.0293], [0.0, 0.0, -4.8705], [-6.009, -8.0964, -1.711], [-16.0228, -9.2508, -3.1566], [-0.0001, 0.0, 0.0135], [-6.0091, -8.0947, -11.4461], [-16.0112, -9.244, -12.8837], [-12.0182, -4.6602, -9.0203], [-10.0181, -5.784, -5.5771], [-12.0181, -4.6252, -4.1546], [-10.0146, -5.7819, -0.7119], [-12.018, -4.6292, -13.8886], [-10.0449, -5.7994, -10.4457], [-8.0038, -4.621, -9.0149], [-6.0091, -5.7831, -5.5784], [-8.0114, -4.6254, -4.1541], [-6.0091, -5.7812, -0.7109], [-8.0126, -4.6262, -13.8843], [-6.009, -5.7842, -10.4436], [-10.0133, -1.1575, -9.0221], [-8.0128, -2.3124, -5.5784], [-10.0159, -1.156, -4.1555], [-8.0112, -2.3134, -0.7109], [-10.0142, -1.1569, -13.8873], [-8.0138, -2.3119, -10.4435], [-4.0141, -4.6211, -9.0149], [-14.0181, -5.7839, -5.577], [-4.0067, -4.6253, -4.1541], [-14.0216, -5.7819, -0.7118], [-4.0054, -4.6262, -13.8843], [-13.991, -5.7995, -10.4455], [-6.009, -1.1659, -9.0149], [-4.0052, -2.3124, -5.5784], [-6.009, -1.1572, -4.1541], [-4.0069, -2.3134, -0.7109], [-6.009, -1.1558, -13.8843], [-4.0043, -2.3119, -10.4436], [-13.9912, -8.0777, -9.0202], [-12.018, -9.2479, -5.5771], [-14.0215, -8.0953, -4.1546], [-12.018, -9.252, -0.7118], [-14.018, -8.0933, -13.8887], [-12.018, -9.2169, -10.4455], [-2.0047, -1.1574, -9.0221], [-12.018, -2.3136, -5.5814], [-2.0022, -1.1559, -4.1555], [-12.018, -2.3121, -0.7123], [-2.0039, -1.1569, -13.8873], [-12.018, -2.3036, -10.4508], [-10.0448, -8.0779, -9.0202], [-8.0125, -9.2512, -5.5813], [-10.0146, -8.0953, -4.1546], [-8.0114, -9.2519, -0.7123], [-10.0182, -8.0933, -13.8886], [-8.0038, -9.2562, -10.4507], [-6.009, -8.0931, -9.0221], [-16.0234, -9.2512, -5.5814], [-6.0091, -8.096, -4.1555], [-16.0247, -9.2519, -0.7123], [-6.0091, -8.0942, -13.8873], [-16.0321, -9.2562, -10.4508]]}}}, {"form": 2, "energy, eV": {"r²SCAN": 0.05, "PBEsol": 0.1, "RPBE": 0.09}, "in r²SCAN": {"parts": [{"part": "Al vacancy", "site's multiplicity and symmetry": "2, 3m."}], "its vibrations' entropy over form 1's, with thermal expansion, in k": 1.1, "its share of these defects at 300 °C": 0.36}}, {"form": 3, "energy, eV": {"r²SCAN": 0.1, "PBEsol": 0.0, "RPBE": 0.07}, "in r²SCAN": {"parts": ["Ni vacancy", {"part": "Ni on Al's site", "site's multiplicity and symmetry": "2, 3m."}], "the parts' distances from each other, from an antisite's lattice site": [2.44], "its vibrations' entropy over form 1's, with thermal expansion, in k": 1.0, "its share of these defects at 300 °C": 0.14}}, {"form": 4, "energy, eV": {"r²SCAN": 0.12, "PBEsol": 0.02, "RPBE": 0.09}, "in r²SCAN": {"parts": ["Ni vacancy", {"part": "Ni on Al's site", "site's multiplicity and symmetry": "2, 3m."}], "the parts' distances from each other, from an antisite's lattice site": [2.52], "its vibrations' entropy over form 1's, with thermal expansion, in k": 1.2, "its share of these defects at 300 °C": 0.32}}], "hops, with energies likewise": [{"hop": 1, "from form": 2, "to form": 2, "moves": ["Al goes 2.37 Å along about ⟨-111⟩, from Al's site to Al's site"], "saddle, eV": {"r²SCAN": 0.71, "PBEsol": 0.65, "RPBE": 0.62}, "r²SCAN Vineyard prefactor from form 1, THz": 14.0}, {"hop": 2, "from form": 2, "to form": 1, "moves": ["Al goes 2.74 Å along about ⟨12-1⟩, from Al's site to Al's site"], "saddle, eV": {"r²SCAN": 1.03, "PBEsol": 1.0, "RPBE": 0.91}, "r²SCAN Vineyard prefactor from form 1, THz": 12.0}], "directions": {"in the basal plane": {"the hops in one period of r²SCAN's route, each in some orientation and sense": [1, 1], "limiting hop": {"r²SCAN": 1, "PBEsol": 1, "RPBE": 1}, "migration barrier, eV": {"r²SCAN": 0.71, "PBEsol": 0.65, "RPBE": 0.62, "spread": "0.09 eV, or 14% of their mean size"}, "form 1 isn't on this route, whose barrier from its own lowest form is, in eV": {"r²SCAN": 0.66, "PBEsol": 0.54, "RPBE": 0.53}, "activation energy, with its formation, eV": {"r²SCAN": 3.74, "PBEsol": 3.53, "RPBE": 3.21, "spread": "0.52 eV, or 15% of their mean size"}, "r²SCAN migration volume": 2.3, "rates": {"r²SCAN unstable mode, i THz": 4.2, "r²SCAN Vineyard prefactor from form 1, in the fixed cell, THz": 14.0, "prefactor with thermal expansion, as used, THz": 31.0, "prefactor in a method with another limiting hop or lowest form, from r²SCAN's vibrations of those, with thermal expansion, as used, THz": {"PBEsol": 11.0}, "log10 of the passages over one such saddle each way, per second, over the number of defects in the lowest form": {"100 °C": {"r²SCAN": 3.8, "PBEsol": 4.3, "RPBE": 5.1, "spread": 1.3}, "300 °C": {"r²SCAN": 7.2, "PBEsol": 7.4, "RPBE": 8.0, "spread": 0.8}, "400 °C": {"r²SCAN": 8.1, "PBEsol": 8.2, "RPBE": 8.8, "spread": 0.7}}}, "log10 of the defect's own diffusion coefficient at 300 °C, in cm²/s": {"r²SCAN": -8.6, "PBEsol": -8.6, "RPBE": -7.9}, "limiting saddle, in r²SCAN": {"moving atoms": [{"element": "Al", "off the straight line": 0.0, "neighbours": {"Ni": "2 at 2.24", "Al": "4 at 3.04, 4 at 3.10"}, "Bader charge": 1.74, "Bader volume": 9.7}], "structure": {"elements, in order": "Al80Ni54", "positions": [[-12.0001, -6.9214, -9.6841], [-11.0178, -5.2064, -7.2997], [-12.012, -6.9145, -4.915], [-12.024, -4.6222, -1.7205], [-10.0211, -5.7786, -3.1043], [-12.0179, -6.9384, 0.0], [-12.0117, -4.6293, -11.495], [-10.009, -5.7856, -12.8788], [-8.0478, -6.9178, -9.6373], [-8.1014, -4.6977, -6.6109], [-6.0223, -5.7655, -8.0136], [-7.9813, -6.9563, -4.8218], [-8.0032, -4.624, -1.7062], [-5.9992, -5.773, -3.1538], [-8.0113, -6.939, -0.0031], [-8.0234, -4.6345, -11.4344], [-6.014, -5.7837, -12.884], [-10.0208, -3.4937, -9.6834], [-10.0317, -1.1671, -6.5877], [-8.0128, -2.3325, -8.0115], [-10.0332, -3.4865, -4.9159], [-10.0151, -1.1616, -1.7157], [-8.0102, -2.3204, -3.1592], [-10.0151, -3.4694, 0.0], [-10.0225, -1.1587, -11.4401], [-8.0164, -2.3155, -12.8836], [-4.0008, -6.9334, -9.7071], [-3.9927, -4.6424, -6.5857], [-13.9317, -5.7105, -7.9889], [-4.0048, -6.9416, -4.8556], [-4.001, -4.6242, -1.7153], [-14.0096, -5.7733, -3.1649], [-4.0051, -6.9394, -0.003], [-4.0158, -4.6349, -11.4456], [-14.0298, -5.7838, -12.8931], [-6.01, -3.4662, -9.7439], [-6.0134, -1.1538, -6.58], [-4.0068, -2.3123, -8.021], [-6.0143, -3.4745, -4.8924], [-6.007, -1.1576, -1.7163], [-3.999, -2.3168, -3.1651], [-6.0099, -3.4684, 0.003], [-6.0202, -1.1499, -11.4446], [-4.0075, -2.312, -12.8864], [-8.0165, 0.0026, -9.7235], [-14.02, -8.0753, -6.5877], [-12.0014, -9.2407, -8.0116], [-8.0075, -0.0026, -4.8759], [-14.0165, -8.0923, -1.7157], [-12.0106, -9.2494, -3.1591], [-8.012, 0.0, 0.0], [-14.023, -8.0875, -11.4401], [-12.0179, -9.2462, -12.8836], [-2.0337, -3.4516, -9.7777], [-1.9819, -1.1595, -6.5857], [-12.0356, -2.4263, -7.9884], [-1.9671, -3.4898, -4.9622], [-2.0019, -1.1615, -1.7153], [-12.0199, -2.3271, -3.1649], [-2.0037, -3.4689, 0.0031], [-2.0, -1.1433, -11.4455], [-12.021, -2.3044, -12.893], [-4.0092, -0.0005, -9.7437], [-9.9975, -7.982, -6.6104], [-8.033, -9.2482, -8.0136], [-4.0041, 0.0071, -4.8922], [-10.012, -8.1035, -1.7061], [-8.015, -9.2645, -3.1537], [-4.0072, 0.0004, 0.0031], [-10.0131, -8.0808, -11.4344], [-8.0131, -9.2463, -12.884], [-0.0019, -0.0072, -9.7069], [-6.008, -8.0954, -6.5783], [-16.0195, -9.254, -8.0193], [0.0032, 0.0007, -4.8554], [-6.0075, -8.0959, -1.7129], [-16.0128, -9.2579, -3.1547], [0.0012, -0.0003, -0.0031], [-6.0159, -8.091, -11.4342], [-16.026, -9.2504, -12.883], [-12.0828, -4.5885, -9.1672], [-9.9504, -5.8196, -5.432], [-12.0149, -4.6274, -4.1784], [-10.0154, -5.7819, -0.7027], [-12.0176, -4.6259, -13.8966], [-10.018, -5.7805, -10.421], [-7.9831, -4.5967, -9.034], [-6.007, -5.7859, -5.5792], [-8.0025, -4.6248, -4.1494], [-6.0059, -5.7819, -0.7101], [-8.0129, -4.6278, -13.8799], [-6.0137, -5.7898, -10.4413], [-10.019, -1.1636, -9.021], [-8.0161, -2.3199, -5.5783], [-10.0061, -1.163, -4.1536], [-8.0114, -2.3132, -0.71], [-10.0155, -1.1561, -13.8893], [-8.0222, -2.3084, -10.4456], [-4.0078, -4.6221, -9.0201], [-14.0493, -5.811, -5.5655], [-4.0011, -4.618, -4.1581], [-14.0201, -5.7801, -0.7193], [-4.0091, -4.6259, -13.8893], [-14.0307, -5.783, -10.4503], [-6.0125, -1.1544, -9.0193], [-4.0026, -2.3148, -5.5827], [-6.0049, -1.1589, -4.1578], [-4.0059, -2.3129, -0.7132], [-6.0107, -1.1555, -13.8875], [-4.0182, -2.3057, -10.4519], [-14.0169, -8.088, -9.021], [-12.0139, -9.2445, -5.5783], [-14.0108, -8.0995, -4.1536], [-12.0174, -9.2519, -0.71], [-14.0216, -8.0948, -13.8893], [-12.027, -9.2449, -10.4457], [-2.0072, -1.1566, -9.0201], [-12.0073, -2.2733, -5.5653], [-2.0073, -1.1643, -4.158], [-12.0193, -2.3146, -0.7193], [-2.0044, -1.1536, -13.8892], [-12.022, -2.3042, -10.4499], [-10.0258, -8.1341, -9.0338], [-8.0079, -9.2512, -5.5792], [-10.0109, -8.1039, -4.149], [-8.0106, -9.2542, -0.71], [-10.0136, -8.0932, -13.8799], [-8.0077, -9.2434, -10.4412], [-6.0124, -8.0931, -9.0167], [-16.0204, -9.2534, -5.58], [-5.9967, -8.102, -4.1474], [-16.0223, -9.2524, -0.7117], [-6.0091, -8.095, -13.8861], [-16.0282, -9.2491, -10.4414]]}}}, "along c": {"the hops in one period of r²SCAN's route, each in some orientation and sense": [2, 2, 1], "limiting hop": {"r²SCAN": 2, "PBEsol": 2, "RPBE": 2}, "migration barrier, eV": {"r²SCAN": 1.03, "PBEsol": 1.0, "RPBE": 0.91, "spread": "0.13 eV, or 13% of their mean size"}, "activation energy, with its formation, eV": {"r²SCAN": 4.06, "PBEsol": 3.89, "RPBE": 3.5, "spread": "0.56 eV, or 15% of their mean size"}, "r²SCAN migration volume": 1.9, "rates": {"r²SCAN unstable mode, i THz": 4.2, "r²SCAN Vineyard prefactor from form 1, in the fixed cell, THz": 12.0, "prefactor with thermal expansion, as used, THz": 23.0, "prefactor in a method with another limiting hop or lowest form, from r²SCAN's vibrations of those, with thermal expansion, as used, THz": {"PBEsol": 8.0}, "log10 of the passages over one such saddle each way, per second, over the number of defects in the lowest form": {"100 °C": {"r²SCAN": -0.6, "PBEsol": -0.7, "RPBE": 1.1, "spread": 1.8}, "300 °C": {"r²SCAN": 4.3, "PBEsol": 4.1, "RPBE": 5.4, "spread": 1.3}, "400 °C": {"r²SCAN": 5.6, "PBEsol": 5.4, "RPBE": 6.6, "spread": 1.2}}}, "log10 of the defect's own diffusion coefficient at 300 °C, in cm²/s": {"r²SCAN": -10.9, "PBEsol": -11.2, "RPBE": -9.9}, "limiting saddle, in r²SCAN": {"moving atoms": [{"element": "Al", "off the straight line": 0.47, "neighbours": {"Ni": "2 at 2.25, 1 at 2.43", "Al": "2 at 2.75"}, "Bader charge": 1.72, "Bader volume": 8.8}], "structure": {"elements, in order": "Al80Ni54", "positions": [[-12.018, -6.9481, -9.7227], [-10.0139, -5.732, -8.0042], [-12.018, -6.0484, -6.1539], [-12.018, -4.6287, -1.7142], [-10.0481, -5.7812, -3.1657], [-12.018, -6.935, 0.0156], [-12.018, -4.6357, -11.44], [-10.0126, -5.7799, -12.8844], [-8.0111, -6.9387, -9.7222], [-7.9786, -4.6133, -6.5772], [-6.009, -5.788, -8.0211], [-7.9809, -6.9586, -4.8149], [-8.023, -4.6254, -1.7126], [-6.009, -5.7643, -3.1435], [-8.0122, -6.9367, -0.0008], [-8.0132, -4.6259, -11.4404], [-6.009, -5.7812, -12.8846], [-10.0206, -3.4783, -9.7182], [-10.0349, -1.1605, -6.5818], [-8.0088, -2.3012, -8.0141], [-10.0561, -3.4915, -4.9537], [-10.0215, -1.1581, -1.7122], [-8.0182, -2.31, -3.1549], [-10.016, -3.4687, 0.0026], [-10.0225, -1.1606, -11.4366], [-8.0123, -2.311, -12.8839], [-4.007, -6.9387, -9.7221], [-4.0395, -4.6133, -6.5772], [-14.0222, -5.732, -8.0042], [-4.0371, -6.9586, -4.8149], [-3.9951, -4.6254, -1.7126], [-13.9879, -5.7812, -3.1657], [-4.0059, -6.9367, -0.0008], [-4.0049, -4.626, -11.4404], [-14.0235, -5.7799, -12.8844], [-6.0091, -3.4621, -9.7284], [-6.009, -1.1172, -6.5693], [-4.0093, -2.3012, -8.0141], [-6.009, -3.4551, -4.8603], [-6.009, -1.1351, -1.7168], [-3.9999, -2.31, -3.1549], [-6.009, -3.4652, -0.0092], [-6.009, -1.1544, -11.4386], [-4.0058, -2.311, -12.8839], [-8.0162, 0.0015, -9.7299], [-14.052, -8.0783, -6.5776], [-12.018, -9.2262, -8.0194], [-7.998, 0.0275, -4.8705], [-14.0152, -8.0844, -1.7119], [-12.018, -9.205, -3.1685], [-8.0113, 0.0021, -0.0017], [-14.025, -8.0958, -11.4425], [-12.018, -9.2503, -12.8839], [-1.9975, -3.4783, -9.7183], [-1.9831, -1.1605, -6.5818], [-12.018, -2.4532, -7.9558], [-1.962, -3.4915, -4.9537], [-1.9966, -1.1581, -1.7122], [-12.018, -2.3448, -3.1607], [-2.0021, -3.4686, 0.0026], [-1.9956, -1.1606, -11.4366], [-12.018, -2.3202, -12.8807], [-4.0019, 0.0015, -9.7299], [-9.984, -8.0782, -6.5776], [-8.012, -9.257, -8.0213], [-4.0201, 0.0275, -4.8705], [-10.0209, -8.0844, -1.7119], [-8.0386, -9.2511, -3.1522], [-4.0068, 0.0021, -0.0017], [-10.011, -8.0958, -11.4425], [-8.0109, -9.2538, -12.8865], [-0.0001, -0.0181, -9.6966], [-6.009, -8.0962, -6.573], [-16.0241, -9.257, -8.0213], [0.0, 0.0043, -4.8232], [-6.009, -8.0975, -1.7124], [-15.9974, -9.2511, -3.1523], [0.0, -0.0012, -0.0007], [-6.009, -8.1005, -11.4408], [-16.0252, -9.2538, -12.8865], [-12.0181, -4.6703, -9.0439], [-9.8673, -5.8006, -5.5506], [-12.018, -4.6507, -4.1689], [-10.0168, -5.7796, -0.7093], [-12.018, -4.6249, -13.8846], [-10.0092, -5.7895, -10.4408], [-8.0064, -4.6202, -9.019], [-6.009, -5.7775, -5.5725], [-8.0061, -4.6109, -4.147], [-6.009, -5.78, -0.7073], [-8.0105, -4.6228, -13.8843], [-6.009, -5.7806, -10.4434], [-10.0149, -1.1658, -9.0165], [-8.0115, -2.2976, -5.5764], [-10.0012, -1.1583, -4.1516], [-8.0132, -2.3093, -0.7085], [-10.0168, -1.1566, -13.8825], [-8.015, -2.3134, -10.4415], [-4.0117, -4.6202, -9.019], [-14.1687, -5.8006, -5.5506], [-4.012, -4.6109, -4.147], [-14.0193, -5.7796, -0.7093], [-4.0076, -4.6228, -13.8843], [-14.0269, -5.7895, -10.4408], [-6.009, -1.146, -9.0138], [-4.0065, -2.2976, -5.5764], [-6.009, -1.145, -4.1511], [-4.0049, -2.3093, -0.7085], [-6.009, -1.155, -13.8842], [-4.0031, -2.3134, -10.4415], [-14.0342, -8.0964, -9.0257], [-12.018, -9.1404, -5.5977], [-13.996, -8.0701, -4.1515], [-12.018, -9.2432, -0.7065], [-14.0228, -8.0934, -13.8846], [-12.018, -9.2522, -10.4425], [-2.0032, -1.1658, -9.0165], [-12.018, -2.2388, -5.5488], [-2.0168, -1.1583, -4.1516], [-12.018, -2.3152, -0.7123], [-2.0013, -1.1566, -13.8825], [-12.018, -2.326, -10.4196], [-10.0019, -8.0964, -9.0257], [-7.999, -9.2603, -5.5782], [-10.0401, -8.0701, -4.1515], [-8.0147, -9.2508, -0.7113], [-10.0133, -8.0934, -13.8846], [-8.0034, -9.2554, -10.4464], [-6.009, -8.0992, -9.0175], [-16.037, -9.2603, -5.5782], [-6.009, -8.1035, -4.1397], [-16.0214, -9.2508, -0.7114], [-6.009, -8.0948, -13.8864], [-16.0327, -9.2554, -10.4464]]}}}}, "for reference, copper's vacancy, calculated alike": {"migration barrier, eV": {"r²SCAN": 0.81, "PBEsol": 0.82, "RPBE": 0.69}, "activation energy, with its formation, eV": {"r²SCAN": 1.96, "PBEsol": 2.07, "RPBE": 1.68}}, "run_times": ["r²SCAN relaxation of the crystal, and its stresses in each functional, in our DFT code (5 atoms): 54 s on 16 vCPUs (AMD EPYC).", "r²SCAN relaxation in our DFT code, 3 runs (134 to 135 atoms): 12 to 96 s each on 16 vCPUs (AMD EPYC).", "r²SCAN single point, with a search for lower electronic states, in our DFT code (135 atoms): 483 s on 16 vCPUs (AMD EPYC).", "PBEsol single point, with a search for lower electronic states, in our DFT code, 7 runs (134 to 135 atoms): 18 to 23 s each on one H200.", "RPBE single point, with a search for lower electronic states, in our DFT code, 7 runs (134 to 135 atoms): 15 to 20 s each on one H200.", "r²SCAN vibrations in our DFT code, 5 runs (134 to 135 atoms): 14 to 513 s each on one H200.", "search for forms and paths on a learned potential (134 atoms): 1,391 s on 16 vCPUs (AMD EPYC).", "r²SCAN single points on proposed structures in our DFT code, 3 runs (134 atoms): 191 to 274 s each on 16 vCPUs (AMD EPYC).", "r²SCAN relaxation in our DFT code, 2 runs (134 atoms): 9 to 12 s each on one H200.", "r²SCAN climbing-image elastic band in our DFT code, 2 runs (134 atoms): 22 to 26 s each on one H200.", "r²SCAN single point, with a search for lower electronic states, in our DFT code, 6 runs (134 atoms): 27 to 42 s each on one H200."]}